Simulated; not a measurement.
{"formula": "Cs2SrTa6Cl18", "space_group": "R-3", "property": "Bader charges", "method": {"name": "r²SCAN+rVV10, with Bader's analysis of the density", "program": "our DFT code", "known_error": "In our tests on over 100 crystals, our DFT code's and VASP's mean charges of an element differed by 0.01 e in the median, and by about 0.3 e at most, in perchlorates, where our DFT code's match a calculation with all the electrons."}, "notes": ["Sites are numbered by element in the order of the structure's list, and are given only where an element's atoms differ by 0.05 e or more.", "A Bader charge is not an oxidation state: in a salt it's usually smaller, and in an alloy it also counts how the atoms share the space.", "Our own script averages the atoms' charges, and gives any maximum of the density on a bond between two like atoms of a non-metal or metalloid to those atoms.", "The values leave out spin–orbit coupling.", "The remaining notes are on the crystal's structure and ground state.", "The gap of a halide in r²SCAN+rVV10 is typically 25 to 35% too narrow, by our tests.", "With spin–orbit coupling a gap in r²SCAN+rVV10 is usually too narrow, so it needn't be nearer the real one than the gap without."], "values": {"mean_charges_e": {"Cs": 0.88, "Sr": 1.64, "Ta": 1.43, "Cl": -0.67}, "charges_of_unlike_sites_e": {"Cl1": -0.74, "Cl2": -0.64, "Cl3": -0.62}, "mean_basin_volumes_Å3": {"Cs": 35.2, "Sr": 18.9, "Ta": 13.7, "Cl": 27.8}}, "structure": {"cell": {"a": 9.443, "c": 26.119}, "sites": [["Cs", "6c", 0, 0, 0.2768], ["Sr", "3a", 0, 0, 0], ["Ta", "18f", 0.0345, 0.1908, 0.5448], ["Cl", "18f", 0.0261, 0.2609, 0.9361], ["Cl", "18f", 0.0409, 0.2286, 0.3924], ["Cl", "18f", 0.0626, 0.2528, 0.166]], "relaxed_in": "r²SCAN+rVV10", "starting_structure": "a guess, made by putting other elements into another crystal's structure, and relaxing or resizing it with learned potentials"}, "ground_state": {"method": "r²SCAN+rVV10", "program": "our DFT code", "energy_above_hull_meV_per_atom": 0, "magnetic_order": "none"}, "run_times": {"this_property": ["Our DFT code, r²SCAN+rVV10 single point with Bader charges (27 atoms, 4×4×4 k-mesh): 20 s on 16 vCPUs (Intel Xeon)."]}}